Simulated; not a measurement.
{"material": "amorphous Si₆₁Al₂₉Sc₁₀ oxynitride with 24% N", "family": "silicate, aluminate and oxynitride glasses", "design": {"Al": 29, "Mg": 0, "Sr": 0, "La": 0, "Y": 0, "Sc": 10, "Ta": 0, "Ti": 0, "nitrogen": 24}, "nominal_atomic_percent": {"Si": 23.36, "Al": 11.1, "Sc": 3.83, "O": 46.9, "N": 14.81}, "method": "One small cell of this glass, which a learned potential quenched from the melt. r²SCAN in the DFT code relaxed the atoms without spin, in a cell whose volume the potential had set, and HSE06 was run on the result. A gap lies between a cell's highest filled and lowest empty levels at Γ, so tail and defect states count. The formation energy is from the elements' crystals and O₂ and N₂ molecules, with no correction. The quench is many orders of magnitude faster than any real melt's, and the glass has no hydrogen or pores, so a deposited film may be denser or lighter. This composition may crystallise, unmix or lose nitrogen when it is really melted.", "check_against_measurements": "None of these values has been checked against measurements.", "atoms_in_the_cell": {"Al": 9, "N": 12, "O": 38, "Sc": 3, "Si": 19}, "shows_crystalline_order": false, "formation_energy_ev_per_atom": -2.512, "r2scan_gap_ev": 3.683, "hse06_gap_ev": 4.906, "relaxation": {"converged": true, "steps": 9, "energy_change_ev": -0.121, "largest_force_left_ev_per_angstrom": 0.03}, "structure_from_the_learned_potential": {"cubic_cell_side_angstrom": 10.084, "positions_angstrom": {"Al": [[1.797, 5.966, 2.283], [8.984, 5.001, 2.493], [2.853, 5.672, 7.738], [0.68, 7.057, 4.399], [4.76, 0.308, 4.153], [6.197, 5.091, 9.34], [6.364, 8.468, 8.857], [3.11, 2.061, 6.309], [3.138, 0.709, 0.968]], "N": [[4.823, 0.493, 2.253], [0.57, 9.012, 9.841], [7.658, 6.191, 3.14], [2.862, 4.623, 1.772], [4.173, 2.183, 0.348], [7.142, 9.097, 2.726], [0.459, 5.328, 3.595], [4.782, 5.801, 3.785], [4.212, 6.031, 6.547], [4.2, 1.442, 7.715], [5.039, 8.761, 7.536], [8.123, 8.858, 8.711]], "O": [[9.537, 0.689, 1.678], [5.663, 3.63, 8.408], [1.241, 2.581, 3.939], [1.597, 5.102, 6.705], [4.108, 3.423, 5.766], [3.157, 4.045, 8.753], [8.608, 7.511, 1.041], [9.812, 9.982, 6.958], [5.806, 9.03, 0.257], [2.395, 7.066, 3.652], [1.559, 2.438, 6.927], [9.615, 7.99, 3.47], [6.129, 6.65, 8.373], [3.272, 1.17, 4.756], [2.408, 9.719, 7.039], [0.983, 0.07, 4.792], [6.109, 1.224, 4.781], [2.533, 7.093, 8.682], [4.337, 8.711, 4.573], [3.155, 9.474, 9.626], [6.917, 1.961, 1.402], [8.878, 3.362, 3.262], [5.067, 3.311, 2.664], [7.86, 4.769, 9.532], [9.339, 1.187, 9.183], [0.204, 4.015, 8.59], [9.723, 6.585, 9.033], [6.456, 7.112, 5.613], [6.332, 4.585, 5.282], [5.381, 5.204, 0.805], [9.698, 3.73, 5.793], [0.899, 7.799, 5.938], [1.942, 7.247, 1.104], [7.481, 1.137, 7.357], [4.605, 7.893, 2.182], [1.576, 1.525, 0.242], [10.011, 4.777, 0.95], [2.197, 0.493, 2.448]], "Sc": [[7.982, 1.083, 2.752], [1.927, 3.562, 0.296], [6.223, 2.246, 6.442]], "Si": [[5.382, 7.203, 6.903], [0.204, 0.572, 0.261], [6.568, 5.995, 4.39], [0.104, 3.725, 4.219], [8.65, 0.26, 8.024], [0.728, 3.799, 7.008], [5.692, 9.104, 1.836], [8.243, 7.801, 2.639], [1.004, 9.365, 6.231], [2.045, 8.089, 9.841], [3.995, 7.466, 3.622], [9.236, 8.021, 9.689], [4.505, 4.753, 2.1], [5.339, 2.052, 1.628], [3.765, 9.807, 7.965], [9.399, 5.071, 9.509], [4.329, 2.783, 8.85], [1.844, 1.055, 3.881], [4.655, 4.875, 5.395]]}}, "structure_relaxed_by_dft": {"cubic_cell_side_angstrom": 10.084, "positions_angstrom": {"Al": [[1.781, 5.947, 2.256], [8.972, 5.01, 2.466], [2.843, 5.676, 7.724], [0.689, 7.085, 4.376], [4.716, 0.299, 4.18], [6.21, 5.094, 9.37], [6.355, 8.465, 8.887], [3.108, 2.077, 6.307], [3.14, 0.702, 0.986]], "N": [[4.798, 0.491, 2.278], [0.564, 9.003, 9.815], [7.676, 6.211, 3.145], [2.883, 4.611, 1.787], [4.173, 2.195, 0.373], [7.17, 9.133, 2.696], [0.436, 5.347, 3.564], [4.788, 5.804, 3.788], [4.241, 6.005, 6.577], [4.19, 1.455, 7.73], [5.027, 8.752, 7.569], [8.11, 8.864, 8.749]], "O": [[9.581, 0.676, 1.65], [5.659, 3.633, 8.441], [1.215, 2.582, 3.885], [1.6, 5.105, 6.681], [4.11, 3.429, 5.764], [3.136, 4.038, 8.766], [8.626, 7.481, 1.039], [9.797, 9.961, 6.964], [5.78, 9.078, 0.258], [2.405, 7.049, 3.619], [1.551, 2.445, 6.902], [9.639, 8.021, 3.434], [6.152, 6.656, 8.379], [3.233, 1.187, 4.755], [2.398, 9.717, 7.037], [0.942, 0.093, 4.792], [6.018, 1.199, 4.888], [2.52, 7.094, 8.664], [4.302, 8.695, 4.581], [3.157, 9.462, 9.634], [6.918, 1.937, 1.38], [8.875, 3.37, 3.234], [5.102, 3.308, 2.676], [7.87, 4.764, 9.626], [9.352, 1.195, 9.167], [0.167, 4.015, 8.55], [9.718, 6.576, 9.016], [6.451, 7.137, 5.609], [6.348, 4.598, 5.277], [5.406, 5.21, 0.841], [9.709, 3.736, 5.757], [0.91, 7.807, 5.918], [1.926, 7.233, 1.089], [7.476, 1.126, 7.379], [4.65, 7.876, 2.189], [1.602, 1.509, 0.233], [10.061, 4.781, 0.931], [2.187, 0.462, 2.458]], "Sc": [[8.046, 1.078, 2.684], [1.964, 3.559, 0.339], [6.186, 2.196, 6.507]], "Si": [[5.385, 7.202, 6.912], [0.233, 0.571, 0.22], [6.58, 6.015, 4.39], [0.101, 3.738, 4.183], [8.648, 0.245, 8.038], [0.722, 3.809, 6.985], [5.697, 9.125, 1.838], [8.26, 7.826, 2.627], [0.991, 9.373, 6.22], [2.03, 8.086, 9.831], [3.991, 7.46, 3.609], [9.234, 8.007, 9.683], [4.529, 4.742, 2.119], [5.346, 2.037, 1.653], [3.747, 9.803, 7.968], [9.407, 5.065, 9.503], [4.321, 2.799, 8.872], [1.82, 1.06, 3.871], [4.68, 4.868, 5.405]]}}, "run_times": ["a learned potential's quench at 7 K/ps in LAMMPS, 4 melts to a run, 4 runs (397 to 402 atoms): 4,277 to 4,313 s each on 4 vCPUs (AMD EPYC).", "a learned potential's quench of 6 small cells in LAMMPS (81 atoms): 278 s on 4 vCPUs (AMD EPYC).", "r²SCAN relaxation, 6 runs (81 atoms): 20 to 55 s each on 16 vCPUs (AMD EPYC).", "r²SCAN single point, 6 runs (81 atoms): 8 to 11 s each on 16 vCPUs (AMD EPYC).", "HSE06 single point, 6 runs (81 atoms): 11 to 67 s each on 16 vCPUs (AMD EPYC, Intel Xeon)."]}